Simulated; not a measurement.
{"material": "P6₃/mmc Ru(10-11) on P6₃22 SrTa₄O₁₁(10-12)", "family": "metals on semiconductors and insulators", "design": {"substrate": "SrTa4O11", "film": "Ru", "fit": 1}, "method": "One abrupt interface between two stoichiometric slabs in vacuum, at 0 K, with the film strained to the substrate. Indices are on the axes of each space group's standard setting. Each crystal was relaxed beforehand in r²SCAN+rVV10 in VASP. The learned potential PET-MAD ranked its faces and endings, and with D3 chose the arrangement, and but for magnetic metals and some other magnets set the film's thinning and inner displacements and each slab's far face, which DFT holds as they are. r²SCAN+rVV10 in our DFT code (PAW, 480 eV, dipole correction) relaxed up to 6 Å on each side of the interface, and the same atoms of each slab alone, for up to three pairs of endings. The values are those of the pair with the highest work of separation less the cost of its two cuts, which is the potential's less what the bare slabs gain in DFT. That pair's bare substrate is then looked up in a table, made once beforehand, of the slabs that this library's calculations relaxed for the same cut of that face. The lowest in the same cell and on the same k-mesh is taken, unless one on another mesh, or in a smaller cell that tiles this one, is clearly lower. Any with more paired anions is passed over. The table's slab is run as it stands, in this cell and on this k-mesh, and here it's 0.21 J/m² lower than the search's own. So the work of separation, the substrate's bare levels and the dipole are that slab's. The bare film is the search's own, and may not be its lowest. The field that carries the joined cell's band edges to the interface is still fitted with the search's own slab. Band edges are those of the unstrained bulk crystals in HSE06, plus any spin–orbit shift, lined up by the atoms' potentials in each slab's middle, and followed to the interface along any field there. The spin–orbit shifts of SrTa₄O₁₁ are from r²SCAN in VASP.", "check_against_measurements": {"summary": "The barriers were compared with published measurements on 249 pairs, whatever face was measured and with a pair's two barriers related by its measured gap, and were 0.45 eV off for electrons and 0.53 for holes (root mean square), with the largest misses on wide gaps. Their differences between two substrates under one metal beat predicting none, though for electrons only narrowly without the gaps of over 5 eV, but those between two metals on one substrate didn't: they were 0.44 eV off against 0.38, though 70% of those measured at 0.2 eV or more had the right sign. The works were compared with those of 62 pairs, mostly from liquid drops on ceramics or glass and then raised by 28% (the median by which the solid metals' calculated surface energies exceed their liquids' measured surface tensions), and were 0.76 J/m² too high on average, most of all on nitrides, SiC and diamond, and their differences were worse than predicting none (1.04 against 0.54 J/m²). The dipole is unchecked. Where two metals' barriers were calculated to differ by 0.65 eV or more, the measured difference was typically a third of that, so a ranking of metals is the calculation's, and may not hold in real contacts. The 25 electron barriers that were calculated at 0.6 eV or less, with 1.5 eV or more for holes, were 0.5 eV too low on average. About a fifth of the library was added after this comparison: most of its magnets, ordered alloys and semimetals, every crystal of over 24 atoms, and those with Pr, Nd or a noble gas. Eleven electron barriers with those metals, seven of them Cr's, were then 0.77 eV off, or 0.43 without Cr on BN, which was 2.2 eV too low. Three more were stopped unfinished.", "properties": {"electron barrier": {"bar": "missed, with an error in a change of substrate of 0.63 eV, against a bar of 0.40 and 1.31 for predicting no change", "least_change_taken_as_resolved": "0.65 eV"}, "hole barrier": {"bar": "missed, with an error in a change of substrate of 0.80 eV, against a bar of 0.40 and 1.71 for predicting no change", "least_change_taken_as_resolved": "0.8 eV"}}, "failed": {"a barrier's change between two metals on one substrate": "an error of 0.44 eV, against a bar of 0.40 and 0.38 for predicting no change", "work of separation": "an error in a change of 1.04 J/m², against a bar of 0.45 and 0.54 for predicting no change"}}, "known_limit": "Against measurements of liquid metals on crystals with a gap, this method's works of separation did worse than predicting no change. They are those of ideal, clean faces, and can be many times the measured ones, above all on diamond, SiC and nitrides.", "warnings": ["Only those faces of SrTa₄O₁₁ that have small cells were tried, so it may have one of lower energy.", "Nothing tests how far the two crystals would react in time, or whether this interface could be grown. Other faces, endings or oxygen contents can give very different values."], "caution": "Some of these results are doubtful; see the notes after them.", "substrate": {"formula": "SrTa4O11", "space_group": "P6_322", "lattice_lengths_A": [6.243, 6.243, 12.349], "face": "(10-12)", "cells_in_the_ending": 1, "outer_planes_before_relaxing": "Ta₂O₂, O₃ at 0.5 Å, O₃ at 0.6 Å, SrTaO at 1.0 Å", "on_the_relaxed_bare_face": "each element's outermost atom lies at a depth of 0.0 Å for O, 0.9 Å for Ta and 1.0 Å for Sr", "hse06_gap_eV": 4.9, "r2scan_rvv10_gap_without_spin_orbit_coupling_eV": 4.09, "spin_orbit_coupling_included": true, "bare_ionisation_energy_eV": 7.74, "bare_electron_affinity_eV": 2.84}, "film": {"formula": "Ru", "space_group": "P6_3/mmc", "lattice_lengths_A": [2.699, 2.699, 4.267], "face": "(10-11)", "cells_in_the_ending": 1, "outer_planes_before_relaxing": "Ru, Ru at 0.3 Å, Ru at 2.1 Å, Ru at 2.4 Å", "note": "The lattice lengths are the unstrained crystal's, and the bare levels the strained film's.", "bare_work_function_eV": 5.07}, "fit": "8 cells of Ru(10-11) on 1 of SrTa₄O₁₁(10-12), with [01-1-1] along [1-210], in 102.5 Å² and 256 atoms; the film is strained by +2.3% and −4.6% in the plane and +0.9% along its normal", "values": {"electron_barrier_eV": 1.58, "hole_barrier_eV": 3.32, "work_of_separation_J_per_m2": 1.69, "shortest_distance_across_A": 1.98, "interface_dipole_eV": 0.65}, "standard_errors": {}, "definitions": {"electron_barrier_eV": "The substrate's conduction edge less the Fermi level.", "hole_barrier_eV": "The Fermi level less the substrate's valence edge.", "work_of_separation_J_per_m2": "The energy to part the interface into two relaxed slabs, with the film still strained.", "shortest_distance_across_A": "The shortest distance between an atom of the substrate and one of the film.", "interface_dipole_eV": "How far joining raises the film's levels against the substrate's, from where a common vacuum level puts them."}, "search": ["the learned potential PET-MAD, with D3's dispersion, relaxed 64 placings of 2 pairs of endings, and has a work of separation of 1.83 J/m² for this one, against its own bare slabs", "SrTa₄O₁₁ ends, before relaxing and in one cell of its face, in Ta₂O₂, O₃ at 0.5 Å, O₃ at 0.6 Å, SrTaO at 1.0 Å", "Ru ends, before relaxing and in one cell of its face, in Ru, Ru at 0.3 Å, Ru at 2.1 Å, Ru at 2.4 Å"], "other_endings": ["with SrTa₄O₁₁ ending in O, Ta₂O₂ at 1.2 Å, O₅ at 1.7 Å, SrTaO at 2.1 Å (the cut goes through a plane of Ta₂O₄, and leaves it partly filled, with O), the search's own cells rank 0.25 J/m² behind in the same DFT, and that pair was taken no further"], "bonding": "shortest distance across 1.98 Å (Ru–O, the film's atom first); contacts within 1.17 times their covalent radii and 0.7 Å of both atoms' shortest: Ru–O 8.8 per nm² at 1.98–2.37 Å, Ru–Ta 5.9 per nm² at 2.53–3.04 Å, Ru–Sr 2.0 per nm² at 3.05–3.64 Å", "structure": {"cell_A": [[6.243, 0.0, 0.0], [0.0, 16.414, 0.0], [0.0, 0.0, 44.8]], "symbols": "O O Ta Ta O O O O O O Sr Ta O O Ta Ta O O O O Sr Ta O O O O O O Ta Ta O O O O Ta Ta O O O O O O Sr Ta O O Ta Ta O O O O Sr Ta O O O O O O Ta Ta O O O O Ta Ta O O O O O O Sr Ta O O Ta Ta O O O O Sr Ta O O O O O O Ta Ta O O O O Ta Ta O O O O O O Sr Ta O O Ta Ta O O O O Sr Ta O O O O O O Ta Ta O O O O Ta Ta O O O O O O Sr Ta O O Ta Ta O O O O Sr Ta O O O O O O Ta Ta O O Ru Ru Ru Ru Ru Ru Ru Ru Ru Ru Ru Ru Ru Ru Ru Ru Ru Ru Ru Ru Ru Ru Ru Ru Ru Ru Ru Ru Ru Ru Ru Ru Ru Ru Ru Ru Ru Ru Ru Ru Ru Ru Ru Ru Ru Ru Ru Ru Ru Ru Ru Ru Ru Ru Ru Ru Ru Ru Ru Ru Ru Ru Ru Ru Ru Ru Ru Ru Ru Ru Ru Ru Ru Ru Ru Ru Ru Ru Ru Ru Ru Ru Ru Ru Ru Ru Ru Ru Ru Ru Ru Ru Ru Ru Ru Ru", "substrate_atoms": 160, "positions_from_the_learned_potential_A": [[3.48, 1.71, 6.66], [1.03, 11.88, 6.72], [5.02, 1.0, 7.36], [4.05, 9.01, 7.32], [1.61, 6.62, 6.93], [5.71, 9.68, 6.84], [2.03, 14.91, 7.14], [2.36, 3.91, 7.12], [2.35, 9.58, 6.83], [0.56, 1.55, 6.89], [6.18, 13.76, 7.54], [2.9, 5.62, 7.66], [4.24, 7.16, 7.41], [4.69, 15.64, 7.66], [1.99, 2.21, 8.03], [0.98, 10.57, 7.89], [5.01, 1.68, 9.01], [4.03, 9.75, 8.94], [4.74, 4.76, 8.36], [3.97, 13.29, 8.68], [0.04, 6.83, 8.85], [2.9, 14.95, 8.7], [0.76, 3.15, 9.23], [2.2, 11.39, 9.27], [2.4, 0.55, 8.94], [2.2, 5.76, 9.38], [6.0, 11.71, 9.09], [1.38, 14.05, 9.52], [4.13, 11.64, 9.78], [5.05, 3.55, 9.78], [0.55, 9.14, 9.62], [3.09, 3.08, 9.68], [0.0, 4.9, 10.64], [3.66, 15.1, 10.75], [1.98, 4.39, 10.84], [1.06, 12.63, 10.83], [4.73, 10.39, 11.15], [3.09, 12.42, 11.25], [5.22, 2.35, 11.35], [5.61, 7.36, 11.24], [5.46, 13.04, 11.21], [3.9, 4.78, 11.22], [3.14, 0.95, 11.49], [0.03, 9.23, 11.49], [0.96, 10.96, 11.77], [1.58, 2.97, 12.02], [5.36, 5.73, 12.27], [4.01, 13.94, 12.27], [1.58, 5.73, 12.27], [1.54, 13.94, 12.27], [1.58, 8.48, 12.52], [0.96, 0.5, 12.77], [3.12, 10.43, 12.95], [0.0, 2.22, 12.95], [3.89, 6.61, 13.27], [5.47, 14.81, 13.27], [5.63, 4.07, 13.28], [5.28, 9.19, 13.32], [3.12, 15.44, 13.35], [4.67, 1.2, 13.58], [1.12, 15.21, 13.73], [2.0, 7.0, 13.73], [3.74, 12.72, 13.78], [6.24, 6.59, 13.91], [3.12, 8.42, 14.7], [0.62, 2.3, 14.83], [5.13, 8.02, 14.88], [4.24, 16.22, 14.88], [1.54, 13.82, 15.03], [0.0, 15.99, 15.26], [2.16, 5.83, 15.29], [2.35, 0.2, 15.34], [0.77, 8.41, 15.34], [2.5, 10.95, 15.34], [6.24, 4.59, 15.66], [3.12, 12.8, 15.66], [4.08, 14.52, 15.84], [4.7, 6.54, 16.09], [2.23, 9.29, 16.34], [0.89, 1.08, 16.34], [4.7, 9.29, 16.34], [4.66, 1.08, 16.34], [4.7, 12.04, 16.59], [4.08, 4.06, 16.84], [0.0, 13.99, 17.02], [3.12, 5.78, 17.02], [0.77, 10.17, 17.34], [2.35, 1.96, 17.34], [2.5, 7.63, 17.34], [2.16, 12.75, 17.39], [6.24, 2.59, 17.41], [1.54, 4.76, 17.64], [4.24, 2.36, 17.79], [5.13, 10.57, 17.79], [0.62, 16.28, 17.85], [3.12, 10.16, 17.98], [0.0, 11.99, 18.77], [3.74, 5.86, 18.9], [2.0, 11.58, 18.95], [1.12, 3.37, 18.95], [4.67, 0.97, 19.1], [3.12, 3.14, 19.33], [5.28, 9.39, 19.35], [5.63, 14.51, 19.4], [5.47, 3.77, 19.4], [3.89, 11.97, 19.4], [3.12, 8.15, 19.73], [6.24, 16.36, 19.73], [0.96, 1.67, 19.91], [1.58, 10.1, 20.16], [5.36, 12.85, 20.41], [4.01, 4.65, 20.41], [1.58, 12.85, 20.41], [1.54, 4.65, 20.41], [1.58, 15.61, 20.65], [0.95, 7.65, 20.91], [3.13, 1.18, 21.08], [6.23, 9.38, 21.07], [3.89, 13.72, 21.45], [5.46, 5.57, 21.42], [5.64, 11.22, 21.44], [5.27, 16.31, 21.45], [3.13, 6.17, 21.43], [4.66, 8.36, 21.73], [1.13, 5.96, 21.83], [2.0, 14.14, 21.85], [3.75, 3.46, 21.92], [0.01, 13.7, 22.07], [3.1, 15.54, 22.84], [0.54, 9.48, 22.98], [5.12, 15.12, 22.99], [4.24, 6.89, 22.96], [1.55, 4.52, 23.14], [0.02, 6.7, 23.38], [2.12, 13.04, 23.53], [2.52, 1.69, 23.5], [2.33, 7.27, 23.4], [0.75, 15.56, 23.51], [0.03, 11.77, 23.93], [3.07, 3.57, 23.83], [4.11, 5.25, 23.97], [4.66, 13.74, 24.29], [2.26, 0.03, 24.47], [0.85, 8.26, 24.44], [4.67, 16.4, 24.39], [4.75, 8.08, 24.53], [4.9, 2.86, 24.61], [4.0, 11.29, 24.84], [0.09, 4.81, 25.07], [3.06, 13.01, 25.23], [0.75, 0.88, 25.5], [2.42, 9.16, 25.03], [2.5, 14.89, 25.71], [2.31, 3.63, 25.57], [6.24, 9.76, 25.62], [1.34, 12.43, 26.07], [4.16, 9.56, 25.64], [5.12, 1.36, 25.7], [0.71, 7.11, 26.08], [3.2, 1.0, 25.98], [5.93, 13.71, 38.14], [3.35, 14.08, 37.88], [2.91, 16.08, 36.17], [5.01, 14.42, 35.88], [3.05, 14.33, 34.1], [5.15, 12.67, 33.78], [4.75, 14.64, 32.06], [2.16, 15.03, 31.73], [4.91, 12.89, 29.99], [3.85, 15.37, 29.67], [1.89, 15.26, 27.91], [4.05, 13.64, 27.72], [4.37, 11.65, 38.14], [1.78, 12.03, 37.88], [1.35, 14.03, 36.17], [3.45, 12.36, 35.88], [1.49, 12.28, 34.1], [3.59, 10.62, 33.78], [3.19, 12.59, 32.05], [0.6, 12.99, 31.74], [3.32, 10.84, 30.0], [2.32, 13.27, 29.63], [0.34, 13.18, 27.87], [2.44, 11.55, 27.59], [2.81, 9.6, 38.14], [0.22, 9.98, 37.88], [6.04, 11.98, 36.17], [1.89, 10.31, 35.88], [6.17, 10.23, 34.1], [2.02, 8.57, 33.78], [1.62, 10.54, 32.06], [5.29, 10.93, 31.73], [1.72, 8.8, 29.98], [0.74, 11.22, 29.66], [4.94, 11.21, 28.0], [0.75, 9.59, 27.64], [1.25, 7.55, 38.14], [4.91, 7.93, 37.88], [4.47, 9.92, 36.17], [0.33, 8.26, 35.88], [4.61, 8.17, 34.1], [0.46, 6.52, 33.78], [0.06, 8.49, 32.05], [3.71, 8.88, 31.74], [0.2, 6.75, 29.98], [5.42, 9.18, 29.65], [3.42, 9.13, 28.01], [5.5, 7.41, 27.64], [5.93, 5.5, 38.14], [3.35, 5.87, 37.88], [2.91, 7.87, 36.17], [5.01, 6.21, 35.88], [3.05, 6.12, 34.1], [5.15, 4.47, 33.78], [4.74, 6.44, 32.06], [2.14, 6.84, 31.75], [4.87, 4.69, 30.05], [3.81, 7.15, 29.67], [1.82, 7.09, 27.92], [4.0, 5.39, 27.78], [4.37, 3.45, 38.14], [1.78, 3.82, 37.88], [1.35, 5.82, 36.17], [3.45, 4.16, 35.88], [1.49, 4.07, 34.1], [3.59, 2.41, 33.78], [3.17, 4.38, 32.07], [0.59, 4.79, 31.75], [3.31, 2.63, 29.94], [2.3, 5.08, 29.69], [0.28, 5.0, 28.09], [2.34, 3.5, 27.57], [2.81, 1.39, 38.14], [0.22, 1.77, 37.88], [6.04, 3.77, 36.17], [1.89, 2.11, 35.88], [6.17, 2.02, 34.1], [2.02, 0.36, 33.78], [1.62, 2.33, 32.05], [5.27, 2.72, 31.74], [1.77, 0.56, 29.94], [0.76, 2.99, 29.65], [4.99, 3.01, 27.98], [0.79, 1.33, 27.61], [1.25, 15.76, 38.14], [4.91, 16.13, 37.88], [4.47, 1.72, 36.17], [0.33, 0.05, 35.88], [4.61, 16.38, 34.1], [0.46, 14.73, 33.78], [0.06, 0.27, 32.04], [3.71, 0.67, 31.73], [0.25, 14.91, 29.95], [5.42, 0.99, 29.63], [3.42, 0.93, 27.95], [5.54, 15.6, 27.73]], "relaxed_positions_A": [[3.48, 1.71, 6.66], [1.03, 11.88, 6.72], [5.02, 1.0, 7.36], [4.05, 9.01, 7.32], [1.61, 6.62, 6.93], [5.71, 9.68, 6.84], [2.03, 14.91, 7.14], [2.36, 3.91, 7.12], [2.35, 9.58, 6.83], [0.56, 1.55, 6.89], [6.18, 13.76, 7.54], [2.9, 5.62, 7.66], [4.24, 7.16, 7.41], [4.69, 15.64, 7.66], [1.99, 2.21, 8.03], [0.98, 10.57, 7.89], [5.01, 1.68, 9.01], [4.03, 9.75, 8.94], [4.74, 4.76, 8.36], [3.97, 13.29, 8.68], [0.04, 6.83, 8.85], [2.9, 14.95, 8.7], [0.76, 3.15, 9.23], [2.2, 11.39, 9.27], [2.4, 0.55, 8.94], [2.2, 5.76, 9.38], [6.0, 11.71, 9.09], [1.38, 14.05, 9.52], [4.13, 11.64, 9.78], [5.05, 3.55, 9.78], [0.55, 9.14, 9.62], [3.09, 3.08, 9.68], [0.0, 4.9, 10.64], [3.66, 15.1, 10.75], [1.98, 4.39, 10.84], [1.06, 12.63, 10.83], [4.73, 10.39, 11.15], [3.09, 12.42, 11.25], [5.22, 2.35, 11.35], [5.61, 7.36, 11.24], [5.46, 13.04, 11.21], [3.9, 4.78, 11.22], [3.14, 0.95, 11.49], [0.03, 9.23, 11.49], [0.96, 10.96, 11.77], [1.58, 2.97, 12.02], [5.36, 5.73, 12.27], [4.01, 13.94, 12.27], [1.58, 5.73, 12.27], [1.54, 13.94, 12.27], [1.58, 8.48, 12.52], [0.96, 0.5, 12.77], [3.12, 10.43, 12.95], [0.0, 2.22, 12.95], [3.89, 6.61, 13.27], [5.47, 14.81, 13.27], [5.63, 4.07, 13.28], [5.28, 9.19, 13.32], [3.12, 15.44, 13.35], [4.67, 1.2, 13.58], [1.12, 15.21, 13.73], [2.0, 7.0, 13.73], [3.74, 12.72, 13.78], [6.24, 6.59, 13.91], [3.12, 8.42, 14.7], [0.62, 2.3, 14.83], [5.13, 8.02, 14.88], [4.24, 16.22, 14.88], [1.54, 13.82, 15.03], [0.0, 15.99, 15.26], [2.16, 5.83, 15.29], [2.35, 0.2, 15.34], [0.77, 8.41, 15.34], [2.5, 10.95, 15.34], [6.24, 4.59, 15.66], [3.12, 12.8, 15.66], [4.08, 14.52, 15.84], [4.7, 6.54, 16.09], [2.23, 9.29, 16.34], [0.89, 1.08, 16.34], [4.7, 9.29, 16.34], [4.66, 1.08, 16.34], [4.7, 12.04, 16.59], [4.08, 4.06, 16.84], [0.0, 13.99, 17.02], [3.12, 5.78, 17.02], [0.77, 10.17, 17.34], [2.35, 1.96, 17.34], [2.5, 7.63, 17.34], [2.16, 12.75, 17.39], [6.24, 2.59, 17.41], [1.54, 4.76, 17.64], [4.24, 2.36, 17.79], [5.13, 10.57, 17.79], [0.62, 16.28, 17.85], [3.12, 10.16, 17.98], [0.0, 11.99, 18.77], [3.74, 5.86, 18.9], [2.0, 11.58, 18.95], [1.12, 3.37, 18.95], [4.67, 0.97, 19.1], [3.12, 3.14, 19.33], [5.28, 9.39, 19.35], [5.63, 14.51, 19.4], [5.47, 3.77, 19.4], [3.89, 11.97, 19.4], [3.12, 8.15, 19.73], [6.24, 16.36, 19.73], [0.96, 1.67, 19.91], [1.58, 10.1, 20.16], [5.36, 12.85, 20.41], [4.01, 4.65, 20.41], [1.58, 12.85, 20.41], [1.54, 4.65, 20.41], [1.58, 15.61, 20.65], [0.95, 7.65, 20.9], [3.13, 1.18, 21.1], [6.23, 9.37, 21.08], [3.89, 13.73, 21.44], [5.46, 5.58, 21.43], [5.63, 11.22, 21.42], [5.27, 16.31, 21.45], [3.13, 6.17, 21.42], [4.65, 8.35, 21.72], [1.14, 5.97, 21.85], [1.99, 14.14, 21.87], [3.76, 3.46, 21.91], [0.01, 13.7, 22.06], [3.11, 15.55, 22.83], [0.54, 9.46, 22.97], [5.13, 15.11, 22.99], [4.26, 6.88, 22.95], [1.56, 4.5, 23.13], [0.03, 6.68, 23.39], [2.13, 13.02, 23.51], [2.52, 1.69, 23.5], [2.33, 7.24, 23.38], [0.77, 15.54, 23.48], [0.04, 11.76, 23.92], [3.09, 3.56, 23.84], [4.12, 5.24, 23.97], [4.67, 13.72, 24.26], [2.28, 0.02, 24.48], [0.87, 8.26, 24.44], [4.66, 16.38, 24.4], [4.74, 8.04, 24.52], [4.92, 2.83, 24.57], [4.02, 11.28, 24.87], [0.11, 4.8, 25.06], [3.09, 12.99, 25.22], [0.75, 0.84, 25.48], [2.42, 9.18, 24.99], [2.52, 14.87, 25.65], [2.35, 3.65, 25.58], [6.22, 9.75, 25.59], [1.36, 12.4, 26.06], [4.18, 9.52, 25.63], [5.13, 1.37, 25.69], [0.71, 7.12, 26.08], [3.22, 1.0, 25.98], [5.91, 13.69, 38.15], [3.33, 14.07, 37.89], [2.9, 16.06, 36.18], [5.0, 14.4, 35.89], [3.03, 14.31, 34.11], [5.13, 12.66, 33.8], [4.74, 14.61, 32.08], [2.14, 15.02, 31.74], [4.9, 12.86, 30.01], [3.84, 15.34, 29.68], [1.91, 15.21, 27.92], [4.04, 13.59, 27.76], [4.35, 11.64, 38.15], [1.77, 12.01, 37.89], [1.34, 14.01, 36.18], [3.43, 12.35, 35.89], [1.47, 12.26, 34.11], [3.57, 10.61, 33.8], [3.18, 12.56, 32.07], [0.59, 12.97, 31.76], [3.32, 10.82, 30.01], [2.29, 13.26, 29.64], [0.34, 13.16, 27.86], [2.42, 11.54, 27.62], [2.79, 9.59, 38.15], [0.21, 9.96, 37.89], [6.02, 11.96, 36.18], [1.87, 10.3, 35.89], [6.16, 10.21, 34.11], [2.01, 8.55, 33.8], [1.61, 10.52, 32.07], [5.28, 10.91, 31.75], [1.72, 8.78, 29.99], [0.74, 11.2, 29.67], [4.95, 11.17, 28.03], [0.75, 9.55, 27.65], [1.23, 7.53, 38.15], [4.89, 7.91, 37.89], [4.46, 9.91, 36.18], [0.31, 8.24, 35.89], [4.6, 8.16, 34.11], [0.45, 6.5, 33.8], [0.05, 8.47, 32.06], [3.7, 8.86, 31.75], [0.19, 6.72, 29.99], [5.4, 9.15, 29.66], [3.43, 9.1, 28.01], [5.53, 7.36, 27.67], [5.91, 5.48, 38.15], [3.33, 5.86, 37.89], [2.9, 7.86, 36.18], [5.0, 6.19, 35.89], [3.03, 6.11, 34.11], [5.13, 4.45, 33.8], [4.73, 6.41, 32.07], [2.13, 6.82, 31.76], [4.85, 4.67, 30.03], [3.81, 7.12, 29.66], [1.83, 7.05, 27.92], [3.98, 5.36, 27.77], [4.35, 3.43, 38.15], [1.77, 3.81, 37.89], [1.34, 5.8, 36.18], [3.43, 4.14, 35.89], [1.47, 4.05, 34.11], [3.57, 2.4, 33.8], [3.16, 4.36, 32.09], [0.58, 4.77, 31.76], [3.3, 2.6, 29.96], [2.29, 5.05, 29.7], [0.3, 4.95, 28.1], [2.35, 3.42, 27.61], [2.79, 1.38, 38.15], [0.21, 1.75, 37.89], [6.02, 3.75, 36.18], [1.87, 2.09, 35.89], [6.16, 2.0, 34.11], [2.01, 0.35, 33.8], [1.61, 2.31, 32.06], [5.26, 2.71, 31.75], [1.76, 0.53, 29.97], [0.75, 2.95, 29.67], [5.0, 2.95, 28.0], [0.81, 1.27, 27.63], [1.23, 15.74, 38.15], [4.89, 16.12, 37.89], [4.46, 1.7, 36.18], [0.31, 0.04, 35.89], [4.6, 16.37, 34.11], [0.45, 14.71, 33.8], [0.06, 0.25, 32.06], [3.71, 0.64, 31.75], [0.23, 14.9, 29.97], [5.39, 0.96, 29.65], [3.42, 0.91, 27.95], [5.54, 15.58, 27.74]], "largest_force_eV_per_A": 0.035}, "notes_on_the_results": {"warnings": ["Alone, the slab of SrTa₄O₁₁ has rearranged, moving an atom of O by 2.0 Å. Its bare levels are that slab's, and the work is measured against it.", "The method joins the film to the table's slab again only where under 0.5 J/m² of work is left, so this joined cell is the search's own, and may not be the lowest. A lower one would have a higher work, and could have another line-up and dipole.", "The comparison with measurements had each search's own bare slabs and joined cell, so it doesn't test a work that is found this way."]}, "run_times": ["structure search with the learned potential PET-MAD and D3 (256 atoms): 1,149 s on 16 vCPUs (AMD EPYC).", "r²SCAN+rVV10 potentials and edges of a bulk crystal in our DFT code (32 atoms): 9 s on 16 vCPUs (AMD EPYC).", "HSE06 band edges of a bulk crystal in our DFT code (32 atoms): 24 s on 60 vCPUs (AMD EPYC).", "r²SCAN+rVV10 relaxation of a slab in our DFT code, 2 runs (256 atoms): 747 to 1,629 s each on 60 vCPUs (AMD EPYC, Intel Xeon).", "r²SCAN+rVV10 single point of a slab in our DFT code, 2 runs (256 atoms): 380 to 707 s each on 60 vCPUs (Intel Xeon).", "r²SCAN+rVV10 relaxation of a slab in our DFT code, 3 runs (96 to 160 atoms): 154 to 534 s each on 16 vCPUs (Intel Xeon).", "r²SCAN+rVV10 single point of a slab in our DFT code, 3 runs (96 to 160 atoms): 239 to 384 s each on 16 vCPUs (Intel Xeon).", "r²SCAN+rVV10 single point of the table's slab in our DFT code (160 atoms): 482 s on 16 vCPUs (Intel Xeon).", "HSE06 band edges of SrTa₄O₁₁, at listed points and over the zone, in our DFT code (32 atoms): 130 s on 16 vCPUs (Intel Xeon)."]}